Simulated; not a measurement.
{"series": "A film of a polar (Pca2₁) fluorite-type crystal (111), 6 cation planes thick, at the polar bulk's lattice, between Ru(0001) electrodes, polarised upwards, with one O vacancy just under cation plane 2 (by its place in the cubic fluorite), on a site that is threefold in the bulk", "what_changes": "the film", "about": "These values are gathered from the members' own records, and the series may have further members that aren't given here. A pair of members is compared in the methods that have both. The methods disagree on it if two put it in opposite orders, each by more than any stated margin, and it's otherwise too close to tell if one is within that margin. Signs are counted likewise. A percentage is null where the mean size is within the margin. Agreement between methods doesn't show that they're right.", "quantities": [{"quantity": "the energy to make the defect, in eV, against half of O₂", "methods_and_checks": ["Each is a shorted, periodic stack at 0 K, relaxed in r²SCAN+rVV10 in VASP from one domain, with interfaces that the learned potential PET-MAD proposed. The other methods are single points on that structure. The electrodes are strained onto the film, by amounts and in cells that can differ between members. An alloy is one ordered arrangement. A stack with an electrode of pure Fe, Co or Ni has collinear spin, and any other has no spin, even if it's magnetic. A defect can trade electrons with the electrodes, and a charged one is then a sheet of charge, which can cost more than a dilute one would. These energies have no measured values to be checked against. Faces of nearly the same energy can have very different barriers, and the search can miss a lower one. Between HfO₂, Hf₀.₅Zr₀.₅O₂ and ZrO₂ on one electrode, beyond the usual shift between those films, 30% of the barriers differed by over 0.25 eV (14% of their mean), and the worst by 2.5 eV, which can reverse the change on switching. So such a difference may come from the face that was found, and not from the film or electrode."], "members": [{"member": "HfO₂", "note": "There is one in 45 Å², and the emptied site is 1.7 Å above the bottom cation plane. Its cell has 45 Å², with an electrode strained by up to 2%. It has doubts on a distorted electrode, large moves of the atoms near its defect and a change in the film itself.", "r²SCAN+rVV10": 5.37, "PBEsol": 4.88, "LDA": 5.3, "RPBE": 4.44}, {"member": "Hf₀.₅Zr₀.₅O₂", "note": "There is one in 45 Å², and the emptied site is 1.7 Å above the bottom cation plane. Its cell has 45 Å², with an electrode strained by up to 3%. It has doubts on a distorted electrode, large moves of the atoms near its defect and a change in the film itself.", "r²SCAN+rVV10": 5.25, "PBEsol": 4.78, "LDA": 5.22, "RPBE": 4.31}, {"member": "ZrO₂", "note": "There is one in 46 Å², and the emptied site is 1.7 Å above the bottom cation plane. Its cell has 46 Å², with an electrode strained by up to 3%. It has doubts on a distorted electrode, large moves of the atoms near its defect and a change in the film itself.", "r²SCAN+rVV10": 5.02, "PBEsol": 4.59, "LDA": 5.03, "RPBE": 4.13}], "agreement": {"margin": 0.05, "all methods": {"on_each_member's_sign": {"agree": 3, "disagree": 0}, "on_each_pair's_order": {"agree": 3, "disagree": 0}}, "PBEsol against r²SCAN+rVV10": {"on_each_member's_sign": {"agree": 3, "disagree": 0}, "on_each_pair's_order": {"agree": 3, "disagree": 0}, "mean_difference": -0.463, "mean_absolute_difference_as_percent_of_the_mean_size": 8.9, "mean_absolute_difference_in_changes_between_members_as_percent_of_their_mean_size": 17.1}, "LDA against r²SCAN+rVV10": {"on_each_member's_sign": {"agree": 3, "disagree": 0}, "on_each_pair's_order": {"agree": 3, "disagree": 0}, "mean_difference": -0.03, "mean_absolute_difference_as_percent_of_the_mean_size": 0.7, "mean_absolute_difference_in_changes_between_members_as_percent_of_their_mean_size": 22.9}, "RPBE against r²SCAN+rVV10": {"on_each_member's_sign": {"agree": 3, "disagree": 0}, "on_each_pair's_order": {"agree": 3, "disagree": 0}, "mean_difference": -0.92, "mean_absolute_difference_as_percent_of_the_mean_size": 17.6, "mean_absolute_difference_in_changes_between_members_as_percent_of_their_mean_size": 14.3}}}]}